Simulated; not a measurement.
{"formula": "Fr2LiF3", "space_group": "C2/m", "property": "Bader charges", "method": {"name": "r²SCAN, with Bader's analysis of the density", "program": "our DFT code", "known_error": "In our tests on over 100 crystals, our DFT code's and VASP's mean charges of an element differed by 0.01 e in the median, and by about 0.3 e at most, in perchlorates, where our DFT code's match a calculation with all the electrons."}, "notes": ["A Bader charge is not an oxidation state: in a salt it's usually smaller, and in an alloy it also counts how the atoms share the space.", "Our own script averages the atoms' charges, and gives any maximum of the density on a bond between two like atoms of a non-metal or metalloid to those atoms.", "The values leave out spin–orbit coupling.", "The remaining notes are on the crystal's structure and ground state.", "Rough estimates, from structures that learned potentials relaxed, put some other structures of this formula higher, and DFT didn't calculate them.", "Nearly all the compounds of Fr from which the hull is built are copies of like elements' compounds, so a missing competing phase is likelier than usual.", "The gap of a halide in r²SCAN is typically 25 to 35% too narrow, by our tests.", "With spin–orbit coupling a gap in r²SCAN is usually too narrow, so it needn't be nearer the real one than the gap without."], "structure": {"cell": {"a": 12.228, "b": 6.24, "c": 8.602, "beta": 126.26}, "sites": [["Fr", "4i", 0.0779, 0, 0.3447], ["Fr", "4i", 0.3165, 0, 0.1902], ["Li", "4i", 0.3894, 0, 0.8316], ["F", "4g", 0, 0.2781, 0], ["F", "4i", 0.2167, 0, 0.777], ["F", "4i", 0.3844, 0, 0.6084]], "relaxed_in": "r²SCAN", "starting_structure": "a guess, made by putting other elements into another crystal's structure, with its cell estimated from like compounds, by learned potentials and a fit to DFT's volumes"}, "values": {"mean_charges_e": {"Fr": 0.91, "Li": 0.9, "F": -0.91}, "mean_basin_volumes_Å3": {"Fr": 38.1, "Li": 3.0, "F": 17.7}}, "ground_state": {"method": "r²SCAN", "program": "our DFT code", "energy_above_hull_meV_per_atom": 12, "magnetic_order": "none"}, "run_times": {"this_property": ["Our DFT code, r²SCAN single point with Bader charges (12 atoms, 144 k-points): 54 s on 4 vCPUs (Intel Xeon)."]}}